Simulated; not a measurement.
{"series": "Adsorption of the compounds MMe3 on fluorinated α-Al₂O₃(0001), with 5.1 terminal F and 5.1 bridging F per nm²", "what_changes": "the central atom M", "about": "These values are gathered from the members' own records, and the series may have further members that aren't given here. A pair of members is compared in the methods that have both. The methods disagree on it if two put it in opposite orders, each by more than any stated margin, and it's otherwise too close to tell if one is within that margin. Signs are counted likewise. A percentage is null where the mean size is within the margin. Agreement between methods doesn't show that they're right.", "quantities": [{"quantity": "adsorption energy, in eV", "methods_and_checks": ["Plane-wave PAW DFT, with one adsorbate in a periodic slab's cell. A learned potential proposed the poses, r²SCAN+rVV10 relaxed the best, and the other functionals took its lowest structure, which they relaxed again on metals and left as it was elsewhere, so another form may be lower in them. Each value is for the lowest structure found in which the adsorbate stays whole, counted from the clean slab and the free adsorbate, and is negative for binding. A member that reacted in every start, or in effect in its lowest structure, is missing. Reactions weren't searched for and no barrier was calculated, so a member with no remark on a lower product may be only metastable too. Members can also differ in their cell, as each one's coverage shows, and unlike surfaces in their slab's thickness and in how fully they're ended."], "members": [{"member": "AlMe3", "note": "0.7 per nm²; Al bonded to the surface's F at 1.79 Å, with 1 Al–C bond much stretched; counted from the monomer, though its vapour can be largely dimers; the search also met a lower product of a reaction, at -2.41 eV in r²SCAN+rVV10; its class is unchecked against measurements; its own record has a doubt", "rev-vdW-DF2": -1.48, "RPBE-D3": -1.37, "HSE06-D3": -1.7, "ωB97M-V": -1.69}, {"member": "GaMe3", "note": "0.7 per nm²; C bonded to the surface's Al at 2.02 Å, with 1 Ga–C bond much stretched, with 1 Al–F bond of the slab opened; the search also met a lower product of a reaction, at -1.85 eV in r²SCAN+rVV10; its class is unchecked against measurements; its own record has a doubt", "r²SCAN+rVV10": -1.05, "rev-vdW-DF2": -0.83, "RPBE-D3": -0.73, "HSE06-D3": -1.02, "ωB97M-V": -0.99}, {"member": "InMe3", "note": "0.7 per nm²; C bonded to the surface's Al at 2.02 Å, with 1 In–C bond much stretched, with 1 Al–F bond of the slab opened; the search also met a lower product of a reaction, at -2.17 eV in r²SCAN+rVV10; its class is unchecked against measurements; its own record has a doubt", "r²SCAN+rVV10": -1.48, "rev-vdW-DF2": -1.22, "RPBE-D3": -1.12, "HSE06-D3": -1.42, "ωB97M-V": -1.36}]}]}